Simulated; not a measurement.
{"series": "Zn clusters on α-cristobalite SiO₂(101) with 4.9 F per nm²", "what_changes": "the number of atoms", "about": "These values are gathered from the members' own records, and the series may have further members that aren't given here. A pair of members is compared in the methods that have both. The methods disagree on it if two put it in opposite orders, each by more than any stated margin, and it's otherwise too close to tell if one is within that margin. Signs are counted likewise. A percentage is null where the mean size is within the margin. Agreement between methods doesn't show that they're right.", "quantities": [{"quantity": "binding of the last atom, against a lone adatom, in eV", "methods_and_checks": ["Slab DFT in our DFT code, on the lowest flat and heaped clusters that a search with learned potentials and DFT found. Each semilocal method relaxed those, and any hybrid's or VASP's values are single points. A positive binding is a gain. One that breaks or much stretches a bond of the slab counts as reacted, and is used only where no other was found, or where most clusters react. A cluster is heaped if an atom sits on top of others, or stands over 1.2 Å above one and clearly further from the slab, so an upright one counts. Any other is called flat, and can be tilted, puckered or even three-dimensional. Either may be a saddle. This method missed our own marks against measurements. In r²SCAN+rVV10, dimers' binding on metals had a median error of 47% (0.09 eV; always guessing the measured median gives 34%), too strong in 6 of 14, with the right sign in 10 of 11 changes over 0.1 eV. Lone atoms' binding, nearly all on metals, had a median error of 26% (0.53 eV; always guessing the measured median gives 15%), too strong in 21 of 26, with the right sign in 48 of 62 changes over 0.1 eV. Whether the flat cluster of six is the lower gave the observed wetting in 50 of 59 pairs, and wrongly said 'wets' in 9 and 'does not wet' in 0, while guessing that metals alone are wetted gets 50. No nitride, silica or passivated face was among these. The search can miss a form's lowest cluster, and the slab, its mesh or a sheet's cell can be too small. A search of twice the effort from another seed, on 25 random pairs whose surface mostly stays intact, ended over 0.1 eV lower for 8 of 129 structures and as much higher for 1 (by at most 1.2 eV, or 11% of that one's binding against free atoms). It found 6 forms that the first hadn't, and missed 3. With a denser mesh (and a metal one layer thicker) or a wider sheet, the binding per atom of 12 clusters of four against free atoms moved by at most 0.09 eV (2%). Heaped less flat moved by at most 0.11 eV (10% of its mean size), but for one case whose new search missed the lowest heap, by 2.0 eV."], "members": [{"member": "2 atoms", "r²SCAN+rVV10": 0.07, "PBEsol": 0.12, "rev-vdW-DF2": 0.0, "HSE06+D3(BJ)": 0.04}, {"member": "3 atoms", "note": "Its flat form's atoms differ in height by 1.4 Å, so that form isn't a level layer.", "r²SCAN+rVV10": 0.31, "PBEsol": 0.41, "rev-vdW-DF2": 0.08}, {"member": "4 atoms", "note": "Its flat form's atoms differ in height by 1.6 Å, so that form isn't a level layer.", "r²SCAN+rVV10": 0.8, "PBEsol": 0.96, "rev-vdW-DF2": 0.4}, {"member": "5 atoms", "note": "Its flat form's atoms differ in height by 1.5 Å, so that form isn't a level layer. Its own record lists doubts.", "r²SCAN+rVV10": 0.33, "PBEsol": 0.33, "rev-vdW-DF2": 0.13}, {"member": "6 atoms", "note": "Its flat form's atoms differ in height by 1.1 Å, so that form isn't a level layer. Its own record lists doubts.", "r²SCAN+rVV10": 0.32, "PBEsol": 0.46, "rev-vdW-DF2": 0.15}], "agreement": {"margin": 0.05, "all methods": {"on_each_member's_sign": {"agree": 4, "disagree": 0, "too_close_to_tell": 1}, "on_each_pair's_order": {"agree": 7, "disagree": 0, "too_close_to_tell": 3}}, "PBEsol against r²SCAN+rVV10": {"on_each_member's_sign": {"agree": 5, "disagree": 0}, "on_each_pair's_order": {"agree": 7, "disagree": 0, "too_close_to_tell": 3}, "mean_difference": 0.09, "mean_absolute_difference_as_percent_of_the_mean_size": 24.6, "mean_absolute_difference_in_changes_between_members_as_percent_of_their_mean_size": 27.7}, "rev-vdW-DF2 against r²SCAN+rVV10": {"on_each_member's_sign": {"agree": 4, "disagree": 0, "too_close_to_tell": 1}, "on_each_pair's_order": {"agree": 7, "disagree": 0, "too_close_to_tell": 3}, "mean_difference": -0.214, "mean_absolute_difference_as_percent_of_the_mean_size": 58.5, "mean_absolute_difference_in_changes_between_members_as_percent_of_their_mean_size": 48.6}}}, {"quantity": "energy per atom over the bulk metal, in eV", "methods_and_checks": ["Slab DFT in our DFT code, on the lowest flat and heaped clusters that a search with learned potentials and DFT found. Each semilocal method relaxed those, and any hybrid's or VASP's values are single points. A positive binding is a gain. One that breaks or much stretches a bond of the slab counts as reacted, and is used only where no other was found, or where most clusters react. A cluster is heaped if an atom sits on top of others, or stands over 1.2 Å above one and clearly further from the slab, so an upright one counts. Any other is called flat, and can be tilted, puckered or even three-dimensional. Either may be a saddle. This method missed our own marks against measurements. In r²SCAN+rVV10, dimers' binding on metals had a median error of 47% (0.09 eV; always guessing the measured median gives 34%), too strong in 6 of 14, with the right sign in 10 of 11 changes over 0.1 eV. Lone atoms' binding, nearly all on metals, had a median error of 26% (0.53 eV; always guessing the measured median gives 15%), too strong in 21 of 26, with the right sign in 48 of 62 changes over 0.1 eV. Whether the flat cluster of six is the lower gave the observed wetting in 50 of 59 pairs, and wrongly said 'wets' in 9 and 'does not wet' in 0, while guessing that metals alone are wetted gets 50. No nitride, silica or passivated face was among these. The search can miss a form's lowest cluster, and the slab, its mesh or a sheet's cell can be too small. A search of twice the effort from another seed, on 25 random pairs whose surface mostly stays intact, ended over 0.1 eV lower for 8 of 129 structures and as much higher for 1 (by at most 1.2 eV, or 11% of that one's binding against free atoms). It found 6 forms that the first hadn't, and missed 3. With a denser mesh (and a metal one layer thicker) or a wider sheet, the binding per atom of 12 clusters of four against free atoms moved by at most 0.09 eV (2%). Heaped less flat moved by at most 0.11 eV (10% of its mean size), but for one case whose new search missed the lowest heap, by 2.0 eV."], "members": [{"member": "2 atoms", "r²SCAN+rVV10": 1.51, "PBEsol": 1.49, "rev-vdW-DF2": 0.99}, {"member": "3 atoms", "note": "Its flat form's atoms differ in height by 1.4 Å, so that form isn't a level layer.", "r²SCAN+rVV10": 1.42, "PBEsol": 1.37, "rev-vdW-DF2": 0.96}, {"member": "4 atoms", "note": "Its flat form's atoms differ in height by 1.6 Å, so that form isn't a level layer.", "r²SCAN+rVV10": 1.25, "PBEsol": 1.18, "rev-vdW-DF2": 0.87}, {"member": "5 atoms", "note": "Its flat form's atoms differ in height by 1.5 Å, so that form isn't a level layer. Its own record lists doubts.", "r²SCAN+rVV10": 1.24, "PBEsol": 1.19, "rev-vdW-DF2": 0.87}, {"member": "6 atoms", "note": "Its flat form's atoms differ in height by 1.1 Å, so that form isn't a level layer. Its own record lists doubts.", "r²SCAN+rVV10": 1.24, "PBEsol": 1.17, "rev-vdW-DF2": 0.86}], "agreement": {"margin": 0.04, "all methods": {"on_each_member's_sign": {"agree": 5, "disagree": 0}, "on_each_pair's_order": {"agree": 6, "disagree": 0, "too_close_to_tell": 4}}, "PBEsol against r²SCAN+rVV10": {"on_each_member's_sign": {"agree": 5, "disagree": 0}, "on_each_pair's_order": {"agree": 7, "disagree": 0, "too_close_to_tell": 3}, "mean_difference": -0.052, "mean_absolute_difference_as_percent_of_the_mean_size": 3.9, "mean_absolute_difference_in_changes_between_members_as_percent_of_their_mean_size": 16.7}, "rev-vdW-DF2 against r²SCAN+rVV10": {"on_each_member's_sign": {"agree": 5, "disagree": 0}, "on_each_pair's_order": {"agree": 6, "disagree": 0, "too_close_to_tell": 4}, "mean_difference": -0.422, "mean_absolute_difference_as_percent_of_the_mean_size": 31.7, "mean_absolute_difference_in_changes_between_members_as_percent_of_their_mean_size": 52.8}}}, {"quantity": "heaped less flat, for the whole cluster (positive if flat is lower), in eV", "methods_and_checks": ["Slab DFT in our DFT code, on the lowest flat and heaped clusters that a search with learned potentials and DFT found. Each semilocal method relaxed those, and any hybrid's or VASP's values are single points. A positive binding is a gain. One that breaks or much stretches a bond of the slab counts as reacted, and is used only where no other was found, or where most clusters react. A cluster is heaped if an atom sits on top of others, or stands over 1.2 Å above one and clearly further from the slab, so an upright one counts. Any other is called flat, and can be tilted, puckered or even three-dimensional. Either may be a saddle. This method missed our own marks against measurements. In r²SCAN+rVV10, dimers' binding on metals had a median error of 47% (0.09 eV; always guessing the measured median gives 34%), too strong in 6 of 14, with the right sign in 10 of 11 changes over 0.1 eV. Lone atoms' binding, nearly all on metals, had a median error of 26% (0.53 eV; always guessing the measured median gives 15%), too strong in 21 of 26, with the right sign in 48 of 62 changes over 0.1 eV. Whether the flat cluster of six is the lower gave the observed wetting in 50 of 59 pairs, and wrongly said 'wets' in 9 and 'does not wet' in 0, while guessing that metals alone are wetted gets 50. No nitride, silica or passivated face was among these. The search can miss a form's lowest cluster, and the slab, its mesh or a sheet's cell can be too small. A search of twice the effort from another seed, on 25 random pairs whose surface mostly stays intact, ended over 0.1 eV lower for 8 of 129 structures and as much higher for 1 (by at most 1.2 eV, or 11% of that one's binding against free atoms). It found 6 forms that the first hadn't, and missed 3. With a denser mesh (and a metal one layer thicker) or a wider sheet, the binding per atom of 12 clusters of four against free atoms moved by at most 0.09 eV (2%). Heaped less flat moved by at most 0.11 eV (10% of its mean size), but for one case whose new search missed the lowest heap, by 2.0 eV."], "members": [{"member": "4 atoms", "note": "Its flat form's atoms differ in height by 1.6 Å, so that form isn't a level layer.", "r²SCAN+rVV10": -0.58, "PBEsol": -0.71, "rev-vdW-DF2": -0.33, "HSE06+D3(BJ)": -0.34}, {"member": "5 atoms", "note": "Its flat form's atoms differ in height by 1.5 Å, so that form isn't a level layer. Its own record lists doubts.", "r²SCAN+rVV10": -0.57, "PBEsol": -0.61, "rev-vdW-DF2": -0.32}, {"member": "6 atoms", "note": "Its flat form's atoms differ in height by 1.1 Å, so that form isn't a level layer. Its own record lists doubts.", "r²SCAN+rVV10": -0.38, "PBEsol": -0.47, "rev-vdW-DF2": -0.32, "HSE06+D3(BJ)": -0.38}], "agreement": {"margin": 0.05, "all methods": {"on_each_member's_sign": {"agree": 3, "disagree": 0}, "on_each_pair's_order": {"agree": 0, "disagree": 0, "too_close_to_tell": 3}}, "PBEsol against r²SCAN+rVV10": {"on_each_member's_sign": {"agree": 3, "disagree": 0}, "on_each_pair's_order": {"agree": 2, "disagree": 0, "too_close_to_tell": 1}, "mean_difference": -0.0867, "mean_absolute_difference_as_percent_of_the_mean_size": 17.0, "mean_absolute_difference_in_changes_between_members_as_percent_of_their_mean_size": 45.0}, "rev-vdW-DF2 against r²SCAN+rVV10": {"on_each_member's_sign": {"agree": 3, "disagree": 0}, "on_each_pair's_order": {"agree": 0, "disagree": 0, "too_close_to_tell": 3}, "mean_difference": 0.187, "mean_absolute_difference_as_percent_of_the_mean_size": 36.6, "mean_absolute_difference_in_changes_between_members_as_percent_of_their_mean_size": 95.0}, "HSE06+D3(BJ) against r²SCAN+rVV10": {"on_each_member's_sign": {"agree": 2, "disagree": 0}, "on_each_pair's_order": {"agree": 0, "disagree": 0, "too_close_to_tell": 1}, "mean_difference": 0.12, "mean_absolute_difference_as_percent_of_the_mean_size": 25.0, "mean_absolute_difference_in_changes_between_members_as_percent_of_their_mean_size": 120.0}}}]}